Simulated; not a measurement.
{"formula": "Na4MgTeO6", "space_group": "C2", "property": "effective masses", "method": {"name": "r²SCAN without spin–orbit coupling or phonons, as the bare bands' conductivity masses, averaged over each edge's carriers at 300 K", "program": "The DFT code and BoltzTraP2 26.3.1", "known_error": "We have no test on bands as narrow as its holes', whose masses depend strongly on the functional, and whose real carriers often hop as small polarons, while in our tests the electrons' masses of 12 semiconductors were 8% off HSE06's."}, "notes": ["A carrier's mass is the harmonic mean over directions.", "The distance to the next band is the least at one k-point, among the states within 0.1 eV of the edge.", "Coordinates of k are in the reciprocal axes of the conventional cell.", "The remaining notes are on the crystal's structure and ground state.", "The gap in r²SCAN is typically 20 to 30% too narrow, by our tests."], "values": {"electron_mass_mₑ": 0.46, "electron_masses_by_direction_mₑ": {"at 9° from the normal to the bc plane": 0.44, "along b": 0.45, "at 9° from c": 0.49}, "electron_density_of_states_mass_mₑ": 0.45, "effective_density_of_conduction_states_at_300_K_per_cm3": 7.6e+18, "conduction_bottom_at": "Γ", "distance_to_the_next_conduction_band_eV": 4.11, "hole_mass_mₑ": 17, "hole_masses_by_direction_mₑ": {"at 9° from a": 8.7, "along b": 32, "at 9° from the normal to the ab plane": 36}, "hole_density_of_states_mass_mₑ": 22, "effective_density_of_valence_states_at_300_K_per_cm3": 2.5e+21, "valence_top_at": "near k = (0.51, 0, 0.3)", "distance_to_the_next_valence_band_eV": 0.02}, "structure": {"cell": {"a": 5.449, "b": 9.397, "c": 5.67, "beta": 109.25}, "sites": [["Na", "2a", 0, 0, 0], ["Na", "2a", 0, 0.3177, 0], ["Na", "2a", 0, 0.6637, 0], ["Na", "2b", 0, 0.1597, 0.5], ["Mg", "2b", 0, 0.8273, 0.5], ["Te", "2b", 0, 0.4927, 0.5], ["O", "4c", 0.2001, 0.6477, 0.7077], ["O", "4c", 0.225, 0.4811, 0.296], ["O", "4c", 0.2361, 0.351, 0.709]], "relaxed_in": "r²SCAN", "starting_structure": "a guess, made by putting other elements into another crystal's structure, and relaxing or resizing it with learned potentials"}, "ground_state": {"method": "r²SCAN", "program": "dft", "energy_above_hull_meV_per_atom": 0, "magnetic_order": "none"}, "run_times": {"this_property": ["r²SCAN single point with band energies, 5 runs (12 atoms, 84 k-points): from 5 s (bands at 129 k-points) to 21 s (bands at 306 k-points) on 16 vCPUs, summing to 71 s.", "r²SCAN single point with band energies (12 atoms, 84 k-points, bands at 1 k-point): 10 s on 4 vCPUs (Intel Xeon).", "BoltzTraP2, band interpolation and Boltzmann transport (12 atoms, 6 bands, 524 irreducible k-points): 11 s on 4 vCPUs (AMD EPYC).", "Together these used 20 vCPU-minutes."]}}